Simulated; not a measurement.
{"title": "O dissolved in Al₃Sc, between its sites and at its vacancies", "series": ["Light impurities in Al₃Sc, at Al vacancies", "Light impurities in Al₃Sc, at Sc vacancies", "Light impurities in Al₃Sc, between the sites", "O in intermetallic compounds, at vacancies", "O in intermetallic compounds, between the sites"], "method": "Plane-wave PAW DFT in VASP 6.6.1, in a neutral periodic cell of the ideal crystal, of fixed size, with no spin–orbit coupling. The supercells have no spin, though PBEsol tested the guest's main structures for a moment. The learned potentials PET-OMat-S 1.0 and PET-MAD-S 1.6 proposed structures and shaped the optimiser's steps, and give none of the values. r²SCAN relaxed them with quicker settings: a coarse 2×2×2 k-mesh, a smearing of 0.2 eV, a cutoff of 400 eV, and softer PAW datasets, some with fewer semicore shells. Those also gave the guest's force constants, by central differences with the host held still. Its final energies are single points at 500 eV, with the recommended or harder datasets, on a 5×5×5 mesh in the coarse mesh's density (Harris's energy), extrapolated from a smearing of 0.1 eV to none. For those each structure was given any symmetry that it had within 0.1 Å, and stretched to those datasets' lattice, which was relaxed at 800 eV. r²SCAN+rVV10, PBEsol and RPBE gave single points at those structures on the coarse mesh, stretched to each one's own lattice (for r²SCAN+rVV10 only to first order, by the pressure), and take r²SCAN's correction for the mesh and its force constants. Each relaxed its own gases and elements.", "search": "Each potential relaxed the guest from starts all over the crystal and within 2.8 Å of each vacancy, and shook the lowest forms. Forms with a neighbour of another element in the vacancy, and the guest at that neighbour's site, were also sought. r²SCAN screened the unlike low ones by single points, and relaxed the likeliest. A lower form can be missed, and the guest meets no other defect or guest. Twenty random cases were searched again, harder and from another seed but with the same potentials. They gave no lower interstitial, and one trap that was 0.04 eV lower. ", "definitions": "A solution energy is that of putting one guest atom in the crystal, in the lowest form found, and is positive where that costs energy. It's static unless it has the zero-point energies, of the guest and the gas alone. At a vacancy the guest may take the empty site or lie beside it, and the removed atom joins its own pure element (face-centred cubic Al; hexagonal close-packed Sc), so those energies are lower in a crystal that is poor in that element, and the sites are not for one equilibrium. A binding energy is that gained when an interstitial guest meets a vacancy that is already there. A solubility is the guests per host atom in equilibrium with 1 bar of each named gas, for an ideal gas and guests that don't meet. Above about −2 it only says how far the guest's activity must fall for the solution to be dilute, and any compound that the guest forms with the host would cap it. Values at a temperature count the guest's own harmonic vibrations and its equivalent places, but not the host's vibrations, expansion, melting or changes of phase, which can be worth a decade or two. A relaxation volume is the defect's swelling of the crystal at a fixed shape: the rise in the cell's pressure times its volume, over the bulk modulus for an even scaling of the perfect crystal. A free crystal's can differ much where the crystal is anisotropic or its atoms shift under pressure, and a small one even in sign. The strain energy is roughly what the even swelling would release, and hasn't been taken off.", "known_errors": "We found no sound measurement for this sort of guest and host, so these values are unchecked. In tests, a still finer mesh moved solution and binding energies by up to 0.07 eV (6%) in eight cases, harder datasets at 600 eV by up to 0.04 eV (1%) in six, and a self-consistent density moved five solution energies by up to 0.03 eV (1%). Seventeen metals' vacancies were within 3% of a second program's. The fine mesh's own correction can be 0.6 eV (20 to 60%), so the other methods, which borrow it, aren't wholly independent. The cell's size wasn't tested. Relaxation volumes come from the coarse mesh, and were up to 12% off for five interstitials, and probably about 20% for copper's vacancy, though one doubtful test gave 50%.", "host": {"name": "Al₃Sc", "structure": "Cu₃Au type", "space_group": "Pm-3m (221)", "r²SCAN lattice constants, Å": [4.087, 4.087, 4.087], "r²SCAN bulk modulus, under a uniform stretch with no relaxation, GPa": 92, "supercell": "108 sites, about 12 Å or more from their images", "formation energy, eV per atom": {"r²SCAN": -0.49, "r²SCAN+rVV10": -0.49, "PBEsol": -0.47, "RPBE": -0.44}, "r²SCAN mean Bader charges, e": {"Al": -0.42, "Sc": 1.25}}, "forms": {"as an interstitial": {"solution energy, eV": {"from O₂ gas": {"static": {"r²SCAN": -3.07, "r²SCAN+rVV10": -3.15, "PBEsol": -2.89, "RPBE": -2.5}, "with zero-point energies": {"r²SCAN": -3.03, "r²SCAN+rVV10": -3.11, "PBEsol": -2.85, "RPBE": -2.46}}, "from H₂O, leaving H₂": {"static": {"r²SCAN": -0.58, "r²SCAN+rVV10": -0.66, "PBEsol": -0.26, "RPBE": -0.13}, "with zero-point energies": {"r²SCAN": -0.79, "r²SCAN+rVV10": -0.87, "PBEsol": -0.47, "RPBE": -0.34}}}, "agreement": "r²SCAN, r²SCAN+rVV10, PBEsol and RPBE put the static solution energy from O₂ gas from -3.15 to -2.50 eV, a spread of 21% of r²SCAN's value.", "log₁₀ of the solubility in this form": {"under O₂": {"100 °C": {"r²SCAN": 36.7, "r²SCAN+rVV10": 37.7, "PBEsol": 34.3, "RPBE": 28.9}, "400 °C": {"r²SCAN": 18.3, "r²SCAN+rVV10": 18.9, "PBEsol": 17.0, "RPBE": 14.0}, "800 °C": {"r²SCAN": 9.9, "r²SCAN+rVV10": 10.3, "PBEsol": 9.1, "RPBE": 7.2}}, "under H₂O and H₂": {"100 °C": {"r²SCAN": 8.4, "r²SCAN+rVV10": 9.4, "PBEsol": 4.0, "RPBE": 2.2}, "400 °C": {"r²SCAN": 3.8, "r²SCAN+rVV10": 4.4, "PBEsol": 1.4, "RPBE": 0.4}, "800 °C": {"r²SCAN": 1.8, "r²SCAN+rVV10": 2.2, "PBEsol": 0.3, "RPBE": -0.3}}}, "r²SCAN's lowest form": {"form": "The guest lies 1.7 Å from the nearest site, which is one of Al.", "guest's nearest atoms' distances, Å": {"Al": [1.82, 1.82, 1.82], "Sc": [2.14]}, "guest's Bader charge, e": -1.81, "guest's Bader volume, Å³": 12.3, "quanta of the guest's vibrations, meV": [50, 65, 65], "relaxation volume, Å³": 11.5, "strain energy of the fixed cell, eV": 0.02, "atoms around the guest (x y z from it, Å)": "Al 0.91 -1.30 -0.91; Al -1.30 0.91 -0.91; Al 0.91 0.91 1.30; Sc -1.23 -1.23 1.23; Al 0.86 0.86 -2.94; Al 2.94 0.86 -0.86; Al 0.86 2.94 -0.86; Sc -1.20 -1.20 -2.99; Sc 2.99 -1.20 1.20; Sc -1.20 2.99 1.20"}}, "at the Al vacancy": {"lone vacancy's formation energy, eV": {"r²SCAN": 1.53, "r²SCAN+rVV10": 1.59, "PBEsol": 1.6, "RPBE": 1.36}, "solution energy, with the making of the vacancy, eV": {"from O₂ gas": {"static": {"r²SCAN": -1.89, "r²SCAN+rVV10": -1.93, "PBEsol": -1.77, "RPBE": -1.46}, "with zero-point energies": {"r²SCAN": -1.88, "r²SCAN+rVV10": -1.92, "PBEsol": -1.75, "RPBE": -1.44}}, "from H₂O, leaving H₂": {"static": {"r²SCAN": 0.6, "r²SCAN+rVV10": 0.55, "PBEsol": 0.87, "RPBE": 0.91}, "with zero-point energies": {"r²SCAN": 0.36, "r²SCAN+rVV10": 0.32, "PBEsol": 0.64, "RPBE": 0.68}}}, "binding energy, eV": {"static": {"r²SCAN": 0.36, "r²SCAN+rVV10": 0.38, "PBEsol": 0.47, "RPBE": 0.32}, "with zero-point energies": {"r²SCAN": 0.38, "r²SCAN+rVV10": 0.41, "PBEsol": 0.49, "RPBE": 0.34}}, "agreement": "r²SCAN, r²SCAN+rVV10, PBEsol and RPBE put the static binding energy from 0.32 to 0.47 eV, a spread of 42% of r²SCAN's value.", "log₁₀ of the vacancies per host atom that would trap half of the guests": {"100 °C": {"r²SCAN": -5.6, "r²SCAN+rVV10": -6.0, "PBEsol": -7.1, "RPBE": -5.1}, "400 °C": {"r²SCAN": -3.4, "r²SCAN+rVV10": -3.6, "PBEsol": -4.2, "RPBE": -3.1}, "800 °C": {"r²SCAN": -2.4, "r²SCAN+rVV10": -2.5, "PBEsol": -2.9, "RPBE": -2.2}}, "in r²SCAN": {"form": "The guest lies 1.87 Å from the nearest site, which is one of Al. Site with no atom of its own within 0.7 Å: Al (2.2 Å from the guest).", "guest's nearest atoms' distances, Å": {"Al": [1.92, 1.98, 1.98], "Sc": [2.17, 2.17]}, "guest's Bader charge, e": -1.82, "guest's Bader volume, Å³": 13.5, "quanta of the guest's vibrations, meV": [35, 44, 54], "relaxation volume, Å³": 3.0, "strain energy of the fixed cell, eV": 0.0, "atoms around the guest (x y z from it, Å)": "Al 0.00 1.92 0.00; Al 0.00 -0.28 1.96; Al 0.00 -0.28 -1.96; Sc -2.17 -0.16 0.00; Sc 2.17 -0.16 0.00; Al -2.05 1.88 2.05; Al 2.05 1.88 2.05; Al -2.05 1.88 -2.05; Al 2.05 1.88 -2.05"}}, "at the Sc vacancy": {"lone vacancy's formation energy, eV": {"r²SCAN": 2.48, "r²SCAN+rVV10": 2.55, "PBEsol": 2.49, "RPBE": 2.18}, "solution energy, with the making of the vacancy, eV": {"from O₂ gas": {"static": {"r²SCAN": -0.83, "r²SCAN+rVV10": -0.83, "PBEsol": -0.63, "RPBE": -0.58}, "with zero-point energies": {"r²SCAN": -0.79, "r²SCAN+rVV10": -0.8, "PBEsol": -0.59, "RPBE": -0.54}}, "from H₂O, leaving H₂": {"static": {"r²SCAN": 1.66, "r²SCAN+rVV10": 1.65, "PBEsol": 2.0, "RPBE": 1.78}, "with zero-point energies": {"r²SCAN": 1.44, "r²SCAN+rVV10": 1.44, "PBEsol": 1.79, "RPBE": 1.58}}}, "binding energy, eV": {"static": {"r²SCAN": 0.25, "r²SCAN+rVV10": 0.24, "PBEsol": 0.23, "RPBE": 0.26}, "with zero-point energies": {"r²SCAN": 0.25, "r²SCAN+rVV10": 0.24, "PBEsol": 0.23, "RPBE": 0.26}}, "agreement": "r²SCAN, r²SCAN+rVV10, PBEsol and RPBE put the static binding energy from 0.23 to 0.26 eV, a spread of 12% of r²SCAN's value.", "log₁₀ of the vacancies per host atom that would trap half of the guests": {"100 °C": {"r²SCAN": -4.1, "r²SCAN+rVV10": -4.0, "PBEsol": -3.8, "RPBE": -4.2}, "400 °C": {"r²SCAN": -2.6, "r²SCAN+rVV10": -2.5, "PBEsol": -2.4, "RPBE": -2.7}, "800 °C": {"r²SCAN": -1.9, "r²SCAN+rVV10": -1.8, "PBEsol": -1.8, "RPBE": -1.9}}, "in r²SCAN": {"form": "The guest lies 1.74 Å from the nearest site, which is one of Al. Site with no atom of its own within 0.7 Å: Sc (1.9 Å from the guest).", "guest's nearest atoms' distances, Å": {"Al": [1.79, 1.79, 1.79]}, "guest's Bader charge, e": -1.79, "guest's Bader volume, Å³": 14.3, "quanta of the guest's vibrations, meV": [32, 72, 72], "relaxation volume, Å³": 2.8, "strain energy of the fixed cell, eV": 0.0, "atoms around the guest (x y z from it, Å)": "Al 0.95 0.95 -1.18; Al 0.95 -1.18 0.95; Al -1.18 0.95 0.95; Al 3.02 0.96 0.96; Al 0.96 3.02 0.96; Al 0.96 0.96 3.02; Al -3.07 0.96 -1.07; Al 0.96 -3.07 -1.07; Al -3.07 -1.07 0.96; Al -1.07 -3.07 0.96; Al 0.96 -1.07 -3.07; Al -1.07 0.96 -3.07; Sc 3.11 -1.09 -1.09; Sc -1.09 3.11 -1.09; Sc -1.09 -1.09 3.11"}}}, "run_times": ["a perfect crystal, relaxed in r²SCAN in VASP, 4 runs (1 to 4 atoms): 45 to 265 s each on 32 vCPUs (AMD EPYC).", "a perfect crystal, relaxed in PBEsol in VASP, 3 runs (1 to 4 atoms): 27 to 106 s each on 32 vCPUs (AMD EPYC).", "a perfect crystal, relaxed in RPBE in VASP, 3 runs (1 to 4 atoms): 27 to 97 s each on 32 vCPUs (AMD EPYC).", "a perfect crystal, relaxed in r²SCAN+rVV10 in VASP, 3 runs (1 to 4 atoms): 52 to 306 s each on 32 vCPUs (AMD EPYC).", "a reference gas, relaxed in r²SCAN in VASP, with its vibrations, 3 runs (2 to 3 atoms): 197 to 478 s each on 16 vCPUs (AMD EPYC).", "a reference gas, relaxed in PBEsol in VASP, with its vibrations, 3 runs (2 to 3 atoms): 195 to 297 s each on 16 vCPUs (AMD EPYC, Intel Xeon).", "a reference gas, relaxed in RPBE in VASP, with its vibrations, 3 runs (2 to 3 atoms): 90 to 297 s each on 16 vCPUs (AMD EPYC, Intel Xeon).", "a reference gas, relaxed in r²SCAN+rVV10 in VASP, with its vibrations, 3 runs (2 to 3 atoms): 550 to 1,077 s each on 16 vCPUs (AMD EPYC).", "single points in r²SCAN and r²SCAN+rVV10 in VASP, with Bader charges by critic2, and r²SCAN's levels on the fine mesh, 9 runs (107 to 109 atoms): 1,642 to 2,756 s each on 32 vCPUs (AMD EPYC, Intel Xeon).", "a PBEsol single point in VASP, on the coarse mesh, 9 runs (107 to 109 atoms): 322 to 513 s each on 16 vCPUs (AMD EPYC, Intel Xeon).", "a RPBE single point in VASP, on the coarse mesh, 9 runs (107 to 109 atoms): 428 to 970 s each on 16 vCPUs (AMD EPYC, Intel Xeon).", "a search for forms and paths with the learned potential PET-OMat-S 1.0, which only proposes structures (109 atoms): 543 s on 8 vCPUs (AMD EPYC).", "a search for forms and paths with the learned potential PET-MAD-S 1.6, which only proposes structures (109 atoms): 1,124 s on 8 vCPUs (AMD EPYC).", "the choice of the next runs, with any further paths from the learned potential PET-OMat-S 1.0, 4 runs: 2 to 3 s each on 4 vCPUs (AMD EPYC, Intel Xeon).", "a r²SCAN single point in VASP, to screen a proposed structure, 20 runs (107 to 109 atoms): 584 to 2,002 s each on 16 vCPUs (AMD EPYC, Intel Xeon).", "a r²SCAN relaxation in VASP, with the guest's force constants, 6 runs (108 to 109 atoms): 1,655 to 3,659 s each on 32 vCPUs (AMD EPYC, Intel Xeon).", "a r²SCAN search for a saddle in VASP, with the guest's force constants and a descent to its ends, 3 runs (109 atoms): 4,194 to 6,890 s each on 32 vCPUs (AMD EPYC, Intel Xeon).", "PBEsol single points in VASP, with and without spin, 4 runs (108 to 109 atoms): 1,132 to 1,640 s each on 16 vCPUs (AMD EPYC, Intel Xeon).", "a search for single sites' forms with the learned potential PET-MAD-S 1.6, which only proposes structures, 2 runs (107 atoms): 406 to 412 s each on 4 vCPUs (AMD EPYC).", "a search for single sites' forms with the learned potential PET-OMat-S 1.0, which only proposes structures, 2 runs (107 atoms): 220 to 235 s each on 4 vCPUs (AMD EPYC).", "a r²SCAN relaxation in VASP, 2 runs (107 atoms): 782 to 857 s each on 32 vCPUs (AMD EPYC).", "a search for the guest's forms at a vacancy with the learned potential PET-OMat-S 1.0, which only proposes structures, 4 runs (108 atoms): 102 to 138 s each on 8 vCPUs (AMD EPYC, Intel Xeon).", "a search for the guest's forms at a vacancy with the learned potential PET-MAD-S 1.6, which only proposes structures, 2 runs (108 atoms): 195 to 255 s each on 8 vCPUs (Intel Xeon)."]}